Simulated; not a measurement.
{"series": "Single impacts of Cl at 5 eV on monoclinic HfO₂(-111), along the normal, aimed at point 1 of an evenly scattered sequence", "what_changes": "the surface's ending or coverage, and with it the atoms at the aim", "about": "These values are gathered from the members' own records, and the series may have further members that aren't given here. A pair of members is compared in the methods that have both. The methods disagree on it if two put it in opposite orders, each by more than any stated margin, and it's otherwise too close to tell if one is within that margin. Signs are counted likewise. A percentage is null where the mean size is within the margin. Agreement between methods doesn't show that they're right.", "quantities": [{"quantity": "the share of its energy that the projectile takes away, in %", "methods_and_checks": ["Each value is from one trajectory of a neutral atom into a slab at rest, by Born–Oppenheimer dynamics in VASP in the functional that is named. It hasn't been checked against measurements. The periodic cells are small, which can change what leaves and the damage. Such cells were tested against much larger ones with Ar, on a learned potential. Where either cell lost an atom off its top, both lost as many in about 70%. The counts of broken bonds differed by 28% of their mean. Bonds are judged by distance."], "members": [{"member": "bare monoclinic HfO₂(-111)", "note": "In r²SCAN: The Cl stays, and once relaxed lies 1.0 Å above the host's top, bonded to 2 Hf (2.69 to 2.87 Å). Nothing leaves within 440 fs. Once relaxed, the slab's remaining atoms are within 0.3 Å of their places, and no bond between them is broken or new. Its own record lists a doubt.", "r²SCAN": 0.0}, {"member": "fluorinated monoclinic HfO₂(-111), with 18.3 F per nm²", "note": "In r²SCAN: The Cl is reflected, and keeps 0.34 eV (6.8% of its energy). Nothing else leaves within 394 fs. Once relaxed, atoms of the slab that have moved by over 1 Å: none. The furthest move is 0.51 Å. Bonds between its remaining atoms that are broken: 1 Hf–F. New ones: none. That is only a rearrangement, within 0.2 eV of the untouched slab's energy. Its own record lists a doubt.", "r²SCAN": 6.8}]}, {"quantity": "the projectile's greatest depth beneath the top layer of Hf atoms, in Å", "methods_and_checks": ["Each value is from one trajectory of a neutral atom into a slab at rest, by Born–Oppenheimer dynamics in VASP in the functional that is named. It hasn't been checked against measurements. That layer's height is the one above which the slab at rest has about one such atom per 30 Å²."], "members": [{"member": "bare monoclinic HfO₂(-111)", "note": "Its highest Hf, which is bonded to 6 O, lies 0.3 Å above that layer, and its highest atom of any kind 1.2 Å. Its own record lists a doubt.", "r²SCAN": -1.34}, {"member": "fluorinated monoclinic HfO₂(-111), with 18.3 F per nm²", "note": "Its highest Hf, which is bonded to 3 O and 5 F, lies 0.3 Å above that layer, and its highest atom of any kind 2.1 Å. Its own record lists a doubt.", "r²SCAN": -1.57}]}, {"quantity": "the greatest kinetic energy of any of the slab's atoms, in eV", "methods_and_checks": ["Each value is from one trajectory of a neutral atom into a slab at rest, by Born–Oppenheimer dynamics in VASP in the functional that is named. It hasn't been checked against measurements."], "members": [{"member": "bare monoclinic HfO₂(-111)", "note": "Its own record lists a doubt.", "r²SCAN": 1.23}, {"member": "fluorinated monoclinic HfO₂(-111), with 18.3 F per nm²", "note": "Its own record lists a doubt.", "r²SCAN": 1.13}]}, {"quantity": "the potential energy at the step with the greatest force on the projectile, in eV", "methods_and_checks": ["Single points in VASP on structures from one r²SCAN trajectory for each member, counted from the slab at rest and the projectile far away. All the methods share those structures, and what an impact leaves is partly chance, so their agreement doesn't make a jump between members a trend. No such energy has been checked against a measurement."], "members": [{"member": "bare monoclinic HfO₂(-111)", "note": "Its own record lists a doubt.", "r²SCAN": 2.97, "r²SCAN+rVV10": 2.73, "PBEsol": 2.32, "RPBE": 3.62}, {"member": "fluorinated monoclinic HfO₂(-111), with 18.3 F per nm²", "note": "Its own record lists a doubt.", "r²SCAN": 1.43, "r²SCAN+rVV10": 1.25, "PBEsol": 1.13, "RPBE": 1.89, "HSE06": 1.55}], "agreement": {"margin": 0.2, "all methods": {"on_each_member's_sign": {"agree": 2, "disagree": 0}, "on_each_pair's_order": {"agree": 1, "disagree": 0}}, "r²SCAN+rVV10 against r²SCAN": {"on_each_member's_sign": {"agree": 2, "disagree": 0}, "on_each_pair's_order": {"agree": 1, "disagree": 0}, "mean_difference": -0.21, "mean_absolute_difference_as_percent_of_the_mean_size": 9.5, "mean_absolute_difference_in_changes_between_members_as_percent_of_their_mean_size": 3.9}, "PBEsol against r²SCAN": {"on_each_member's_sign": {"agree": 2, "disagree": 0}, "on_each_pair's_order": {"agree": 1, "disagree": 0}, "mean_difference": -0.475, "mean_absolute_difference_as_percent_of_the_mean_size": 21.6, "mean_absolute_difference_in_changes_between_members_as_percent_of_their_mean_size": 22.7}, "RPBE against r²SCAN": {"on_each_member's_sign": {"agree": 2, "disagree": 0}, "on_each_pair's_order": {"agree": 1, "disagree": 0}, "mean_difference": 0.555, "mean_absolute_difference_as_percent_of_the_mean_size": 25.2, "mean_absolute_difference_in_changes_between_members_as_percent_of_their_mean_size": 12.3}}}, {"quantity": "the lasting energy of the relaxed slab and of all that left it, in eV", "methods_and_checks": ["Single points in VASP on structures from one r²SCAN trajectory for each member, counted from the slab at rest and the projectile far away. All the methods share those structures, and what an impact leaves is partly chance, so their agreement doesn't make a jump between members a trend. No such energy has been checked against a measurement. The periodic cells are small, which can change what leaves and the damage. Such cells were tested against much larger ones with Ar, on a learned potential. Where either cell lost an atom off its top, both lost as many in about 70%. The counts of broken bonds differed by 28% of their mean. Bonds are judged by distance."], "members": [{"member": "bare monoclinic HfO₂(-111)", "note": "Its own record lists a doubt.", "r²SCAN": -1.37, "r²SCAN+rVV10": -1.54, "PBEsol": -1.58, "RPBE": -0.9}, {"member": "fluorinated monoclinic HfO₂(-111), with 18.3 F per nm²", "note": "Its own record lists a doubt.", "r²SCAN": 0.06, "r²SCAN+rVV10": 0.08, "PBEsol": 0.04, "RPBE": -0.07}], "agreement": {"margin": 0.3, "all methods": {"on_each_member's_sign": {"agree": 1, "disagree": 0, "too_close_to_tell": 1}, "on_each_pair's_order": {"agree": 1, "disagree": 0}}, "r²SCAN+rVV10 against r²SCAN": {"on_each_member's_sign": {"agree": 1, "disagree": 0, "too_close_to_tell": 1}, "on_each_pair's_order": {"agree": 1, "disagree": 0}, "mean_difference": -0.075, "mean_absolute_difference_as_percent_of_the_mean_size": 13.3, "mean_absolute_difference_in_changes_between_members_as_percent_of_their_mean_size": 13.3}, "PBEsol against r²SCAN": {"on_each_member's_sign": {"agree": 1, "disagree": 0, "too_close_to_tell": 1}, "on_each_pair's_order": {"agree": 1, "disagree": 0}, "mean_difference": -0.115, "mean_absolute_difference_as_percent_of_the_mean_size": 16.1, "mean_absolute_difference_in_changes_between_members_as_percent_of_their_mean_size": 13.3}, "RPBE against r²SCAN": {"on_each_member's_sign": {"agree": 1, "disagree": 0, "too_close_to_tell": 1}, "on_each_pair's_order": {"agree": 1, "disagree": 0}, "mean_difference": 0.17, "mean_absolute_difference_as_percent_of_the_mean_size": 42.0, "mean_absolute_difference_in_changes_between_members_as_percent_of_their_mean_size": 42.0}}}]}